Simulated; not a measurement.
{"series": "Selective deposition: RuO₄ [ruthenium tetroxide] on a layer of Hthd [2,2,6,6-tetramethyl-3,5-heptanedione (enol)] on each surface", "what_changes": "the surface", "about": "These values are gathered from the members' own records, and the series may have further members that aren't given here. A pair of members is compared in the methods that have both. The methods disagree on it if two put it in opposite orders, each by more than any stated margin, and it's otherwise too close to tell if one is within that margin. Signs are counted likewise. A percentage is null where the mean size is within the margin. Agreement between methods doesn't show that they're right.", "quantities": [{"quantity": "the whole precursor's adsorption energy on the full layer, in eV", "methods_and_checks": ["Plane-wave PAW DFT on slabs in the DFT code. Learned potentials proposed the structures, r²SCAN+rVV10 converged them, and any other method is a single point on those. Energies have no zero-point terms. Each member has the fastest of its searched reactions, by transition-state theory at 250 °C and 10 Pa, so the sort can change along the series. A product can fall back until its by-product leaves, or until a further step uses it up, which is assumed to take a second. An H atom that splits off an arriving molecule on a metal is assumed not to return. The layer is one packing in a small periodic cell, on an ideal slab, and a missing molecule repeats in every cell. A real layer has a range of gaps, and boundaries and dirt, and can spread aside to make room. A co-reactant can also change it, as by hydrolysing a silane's remaining ligands. So these numbers don't say whether a real film grows. No barrier in a layer has been checked against a measurement. Forty cases on layers were searched again, from another seed and with twice the effort. In r²SCAN+rVV10, 76 bound states moved by 0.06 eV on average (5% of the binding), and three were lower by 0.2 to 0.9 eV. 126 reactions' tops moved by 0.15 eV (13% of their mean distance from the gas's level): 12 were lower by 0.2 to 1.3 eV, and 14 higher by 0.2 to 1.0. So the fastest rate at 250 °C moved over a hundredfold on 17 of 75 faces. Both searches share their potentials and their rules for sites, and can miss the same path. These are calculated steps on ideal slabs, and no forecast of whether or where a film grows, even where the methods agree. A rule that we built on such steps called 22 of 50 published cases of selective deposition rightly (44%), where always saying “no selectivity” gets 25."], "members": [{"member": "amorphous SiO₂ with 4.1 OH per nm²", "r²SCAN+rVV10": -0.5, "rev-vdW-DF2": -0.34, "optB88-vdW": -0.54, "HSE06-D3(BJ)": -0.48}, {"member": "amorphous Si₃N₄ with 4.3 NH₂ and 4.3 NH per nm²", "r²SCAN+rVV10": -0.55, "rev-vdW-DF2": -0.5, "optB88-vdW": -0.66, "HSE06-D3(BJ)": -0.38}, {"member": "bare Cu(111)", "r²SCAN+rVV10": -4.1, "rev-vdW-DF2": -2.99, "optB88-vdW": -3.22}, {"member": "bare Ru(0001)", "note": "It's held by a transfer of charge, with no bond, and so this depends on its coverage.", "r²SCAN+rVV10": -1.06, "rev-vdW-DF2": -0.87, "optB88-vdW": -1.12}, {"member": "bare TiN(100)", "r²SCAN+rVV10": -6.86, "rev-vdW-DF2": -5.6, "optB88-vdW": -6.11}], "agreement": {"margin": 0.1, "all methods": {"on_each_member's_sign": {"agree": 5, "disagree": 0}, "on_each_pair's_order": {"agree": 9, "disagree": 0, "too_close_to_tell": 1}}, "rev-vdW-DF2 against r²SCAN+rVV10": {"on_each_member's_sign": {"agree": 5, "disagree": 0}, "on_each_pair's_order": {"agree": 9, "disagree": 0, "too_close_to_tell": 1}, "mean_difference": 0.554, "mean_absolute_difference_as_percent_of_the_mean_size": 21.2, "mean_absolute_difference_in_changes_between_members_as_percent_of_their_mean_size": 20.7}, "optB88-vdW against r²SCAN+rVV10": {"on_each_member's_sign": {"agree": 5, "disagree": 0}, "on_each_pair's_order": {"agree": 9, "disagree": 0, "too_close_to_tell": 1}, "mean_difference": 0.284, "mean_absolute_difference_as_percent_of_the_mean_size": 14.1, "mean_absolute_difference_in_changes_between_members_as_percent_of_their_mean_size": 17.1}, "HSE06-D3(BJ) against r²SCAN+rVV10": {"on_each_member's_sign": {"agree": 2, "disagree": 0}, "on_each_pair's_order": {"agree": 0, "disagree": 0, "too_close_to_tell": 1}, "mean_difference": 0.095, "mean_absolute_difference_as_percent_of_the_mean_size": 18.1, "mean_absolute_difference_in_changes_between_members_as_percent_of_their_mean_size": null}}}, {"quantity": "the energy of the fastest reaction's top on the full layer, from the reactants, in eV", "methods_and_checks": ["Plane-wave PAW DFT on slabs in the DFT code. Learned potentials proposed the structures, r²SCAN+rVV10 converged them, and any other method is a single point on those. Energies have no zero-point terms. Each member has the fastest of its searched reactions, by transition-state theory at 250 °C and 10 Pa, so the sort can change along the series. A product can fall back until its by-product leaves, or until a further step uses it up, which is assumed to take a second. An H atom that splits off an arriving molecule on a metal is assumed not to return. The layer is one packing in a small periodic cell, on an ideal slab, and a missing molecule repeats in every cell. A real layer has a range of gaps, and boundaries and dirt, and can spread aside to make room. A co-reactant can also change it, as by hydrolysing a silane's remaining ligands. So these numbers don't say whether a real film grows. No barrier in a layer has been checked against a measurement. Forty cases on layers were searched again, from another seed and with twice the effort. In r²SCAN+rVV10, 76 bound states moved by 0.06 eV on average (5% of the binding), and three were lower by 0.2 to 0.9 eV. 126 reactions' tops moved by 0.15 eV (13% of their mean distance from the gas's level): 12 were lower by 0.2 to 1.3 eV, and 14 higher by 0.2 to 1.0. So the fastest rate at 250 °C moved over a hundredfold on 17 of 75 faces. Both searches share their potentials and their rules for sites, and can miss the same path. These are calculated steps on ideal slabs, and no forecast of whether or where a film grows, even where the methods agree. A rule that we built on such steps called 22 of 50 published cases of selective deposition rightly (44%), where always saying “no selectivity” gets 25."], "members": [{"member": "amorphous SiO₂ with 4.1 OH per nm²", "note": "[C₁₁H₁₉O₂]* + RuO₄ → [C₁₁H₁₉O₂]O₂RuO₂*, where the inhibitor's group is in square brackets.", "r²SCAN+rVV10": 0.12, "rev-vdW-DF2": 0.22, "optB88-vdW": 0.03, "HSE06-D3(BJ)": 0.13}, {"member": "amorphous Si₃N₄ with 4.3 NH₂ and 4.3 NH per nm²", "note": "[C₁₁H₁₉O₂]* + RuO₄ → [C₁₁H₁₉O₂]O₂RuO₂*, where the inhibitor's group is in square brackets.", "r²SCAN+rVV10": 0.46, "rev-vdW-DF2": 0.66, "optB88-vdW": 0.45, "HSE06-D3(BJ)": 0.53}, {"member": "bare Cu(111)", "note": "RuO₄ → RuO₃* + O*. Its top is a constrained structure, and no saddle. Somewhere on its path inhibitors have moved across the face, with no barrier calculated for that.", "r²SCAN+rVV10": -3.48, "rev-vdW-DF2": -2.43, "optB88-vdW": -2.66}, {"member": "bare Ru(0001)", "note": "RuO₄ → RuO₃* + O*, where the product has changes beyond this equation (1 C–O bond formed with an inhibitor's C). Its top is a constrained structure, and no saddle. Somewhere on its path inhibitors have moved across the face, with no barrier calculated for that. Somewhere on its path other bonds changed too, or an inhibitor was pushed up.", "r²SCAN+rVV10": -0.97, "rev-vdW-DF2": -0.59, "optB88-vdW": -0.88}, {"member": "bare TiN(100)", "note": "RuO₄ → RuO₃* + O*. No top was located. Somewhere on its path other bonds changed too, or an inhibitor was pushed up."}], "agreement": {"margin": 0.1, "all methods": {"on_each_member's_sign": {"agree": 3, "disagree": 0, "too_close_to_tell": 1}, "on_each_pair's_order": {"agree": 6, "disagree": 0}}, "rev-vdW-DF2 against r²SCAN+rVV10": {"on_each_member's_sign": {"agree": 4, "disagree": 0}, "on_each_pair's_order": {"agree": 6, "disagree": 0}, "mean_difference": 0.432, "mean_absolute_difference_as_percent_of_the_mean_size": 34.4, "mean_absolute_difference_in_changes_between_members_as_percent_of_their_mean_size": 23.5}, "optB88-vdW against r²SCAN+rVV10": {"on_each_member's_sign": {"agree": 3, "disagree": 0, "too_close_to_tell": 1}, "on_each_pair's_order": {"agree": 6, "disagree": 0}, "mean_difference": 0.202, "mean_absolute_difference_as_percent_of_the_mean_size": 20.1, "mean_absolute_difference_in_changes_between_members_as_percent_of_their_mean_size": 21.9}, "HSE06-D3(BJ) against r²SCAN+rVV10": {"on_each_member's_sign": {"agree": 2, "disagree": 0}, "on_each_pair's_order": {"agree": 1, "disagree": 0}, "mean_difference": 0.04, "mean_absolute_difference_as_percent_of_the_mean_size": 13.8, "mean_absolute_difference_in_changes_between_members_as_percent_of_their_mean_size": 17.6}}}, {"quantity": "the whole precursor's adsorption energy on the layer with one molecule missing, in eV", "methods_and_checks": ["Plane-wave PAW DFT on slabs in the DFT code. Learned potentials proposed the structures, r²SCAN+rVV10 converged them, and any other method is a single point on those. Energies have no zero-point terms. Each member has the fastest of its searched reactions, by transition-state theory at 250 °C and 10 Pa, so the sort can change along the series. A product can fall back until its by-product leaves, or until a further step uses it up, which is assumed to take a second. An H atom that splits off an arriving molecule on a metal is assumed not to return. The layer is one packing in a small periodic cell, on an ideal slab, and a missing molecule repeats in every cell. A real layer has a range of gaps, and boundaries and dirt, and can spread aside to make room. A co-reactant can also change it, as by hydrolysing a silane's remaining ligands. So these numbers don't say whether a real film grows. No barrier in a layer has been checked against a measurement. Forty cases on layers were searched again, from another seed and with twice the effort. In r²SCAN+rVV10, 76 bound states moved by 0.06 eV on average (5% of the binding), and three were lower by 0.2 to 0.9 eV. 126 reactions' tops moved by 0.15 eV (13% of their mean distance from the gas's level): 12 were lower by 0.2 to 1.3 eV, and 14 higher by 0.2 to 1.0. So the fastest rate at 250 °C moved over a hundredfold on 17 of 75 faces. Both searches share their potentials and their rules for sites, and can miss the same path. These are calculated steps on ideal slabs, and no forecast of whether or where a film grows, even where the methods agree. A rule that we built on such steps called 22 of 50 published cases of selective deposition rightly (44%), where always saying “no selectivity” gets 25."], "members": [{"member": "amorphous SiO₂ with 4.1 OH per nm²", "r²SCAN+rVV10": -0.61, "rev-vdW-DF2": -0.39, "optB88-vdW": -0.65, "HSE06-D3(BJ)": -0.59}, {"member": "amorphous Si₃N₄ with 4.3 NH₂ and 4.3 NH per nm²", "r²SCAN+rVV10": -0.78, "rev-vdW-DF2": -0.67, "optB88-vdW": -0.89, "HSE06-D3(BJ)": -0.72}, {"member": "bare Cu(111)", "note": "The full layer's own pose binds less well without the missing molecule.", "r²SCAN+rVV10": -3.93, "rev-vdW-DF2": -2.9, "optB88-vdW": -3.07}, {"member": "bare Ru(0001)", "r²SCAN+rVV10": -4.92, "rev-vdW-DF2": -4.32, "optB88-vdW": -4.53}, {"member": "bare TiN(100)", "note": "No sound bound state of the whole precursor was found, but a pose reacted as DFT relaxed it."}], "agreement": {"margin": 0.1, "all methods": {"on_each_member's_sign": {"agree": 4, "disagree": 0}, "on_each_pair's_order": {"agree": 6, "disagree": 0}}, "rev-vdW-DF2 against r²SCAN+rVV10": {"on_each_member's_sign": {"agree": 4, "disagree": 0}, "on_each_pair's_order": {"agree": 6, "disagree": 0}, "mean_difference": 0.49, "mean_absolute_difference_as_percent_of_the_mean_size": 19.1, "mean_absolute_difference_in_changes_between_members_as_percent_of_their_mean_size": 19.5}, "optB88-vdW against r²SCAN+rVV10": {"on_each_member's_sign": {"agree": 4, "disagree": 0}, "on_each_pair's_order": {"agree": 6, "disagree": 0}, "mean_difference": 0.275, "mean_absolute_difference_as_percent_of_the_mean_size": 13.7, "mean_absolute_difference_in_changes_between_members_as_percent_of_their_mean_size": 20.8}, "HSE06-D3(BJ) against r²SCAN+rVV10": {"on_each_member's_sign": {"agree": 2, "disagree": 0}, "on_each_pair's_order": {"agree": 1, "disagree": 0}, "mean_difference": 0.04, "mean_absolute_difference_as_percent_of_the_mean_size": 5.8, "mean_absolute_difference_in_changes_between_members_as_percent_of_their_mean_size": 23.5}}}, {"quantity": "the energy of the fastest reaction's top on the layer with one molecule missing, from the reactants, in eV", "methods_and_checks": ["Plane-wave PAW DFT on slabs in the DFT code. Learned potentials proposed the structures, r²SCAN+rVV10 converged them, and any other method is a single point on those. Energies have no zero-point terms. Each member has the fastest of its searched reactions, by transition-state theory at 250 °C and 10 Pa, so the sort can change along the series. A product can fall back until its by-product leaves, or until a further step uses it up, which is assumed to take a second. An H atom that splits off an arriving molecule on a metal is assumed not to return. The layer is one packing in a small periodic cell, on an ideal slab, and a missing molecule repeats in every cell. A real layer has a range of gaps, and boundaries and dirt, and can spread aside to make room. A co-reactant can also change it, as by hydrolysing a silane's remaining ligands. So these numbers don't say whether a real film grows. No barrier in a layer has been checked against a measurement. Forty cases on layers were searched again, from another seed and with twice the effort. In r²SCAN+rVV10, 76 bound states moved by 0.06 eV on average (5% of the binding), and three were lower by 0.2 to 0.9 eV. 126 reactions' tops moved by 0.15 eV (13% of their mean distance from the gas's level): 12 were lower by 0.2 to 1.3 eV, and 14 higher by 0.2 to 1.0. So the fastest rate at 250 °C moved over a hundredfold on 17 of 75 faces. Both searches share their potentials and their rules for sites, and can miss the same path. These are calculated steps on ideal slabs, and no forecast of whether or where a film grows, even where the methods agree. A rule that we built on such steps called 22 of 50 published cases of selective deposition rightly (44%), where always saying “no selectivity” gets 25."], "members": [{"member": "amorphous SiO₂ with 4.1 OH per nm²", "note": "[C₁₁H₁₉O₂]* + RuO₄ → [C₁₁H₁₉O₂]O₂RuO₂*, where the inhibitor's group is in square brackets. Somewhere on its path other bonds changed too, or an inhibitor was pushed up.", "r²SCAN+rVV10": -0.18, "rev-vdW-DF2": -0.08, "optB88-vdW": -0.21, "HSE06-D3(BJ)": -0.19}, {"member": "amorphous Si₃N₄ with 4.3 NH₂ and 4.3 NH per nm²", "note": "[C₁₁H₁₉O₂]* + RuO₄ → [C₁₁H₁₉O₂]O₂RuO₂*, where the inhibitor's group is in square brackets.", "r²SCAN+rVV10": -0.28, "rev-vdW-DF2": -0.21, "optB88-vdW": -0.37, "HSE06-D3(BJ)": -0.3}, {"member": "bare Cu(111)", "note": "RuO₄ → RuO₃* + O*. Somewhere on its path inhibitors have moved across the face, with no barrier calculated for that.", "r²SCAN+rVV10": -3.09, "rev-vdW-DF2": -2.02, "optB88-vdW": -2.18}, {"member": "bare Ru(0001)", "note": "RuO₄ → its products* (Ru–O parted). It's taken to have no barrier, which DFT didn't test. Somewhere on its path inhibitors have moved across the face, with no barrier calculated for that."}, {"member": "bare TiN(100)", "note": "RuO₄ → RuO₃* + O*. Its top is a constrained structure, and no saddle. Somewhere on its path other bonds changed too, or an inhibitor was pushed up.", "rev-vdW-DF2": -6.11, "optB88-vdW": -6.64}]}]}